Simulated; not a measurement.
{"material": "amorphous Si₅₅Y₄₅ oxynitride with 19% N", "family": "silicate, aluminate and oxynitride glasses", "design": {"Al": 0, "Mg": 0, "Sr": 0, "La": 0, "Y": 45, "Sc": 0, "Ta": 0, "Ti": 0, "nitrogen": 19}, "nominal_atomic_percent": {"Si": 20.98, "Y": 17.17, "O": 50.1, "N": 11.75}, "method": "One small cell of this glass, which a learned potential quenched from the melt. r²SCAN in the DFT code relaxed the atoms without spin, in a cell whose volume the potential had set, and HSE06 was run on the result. A gap lies between a cell's highest filled and lowest empty levels at Γ, so tail and defect states count. The formation energy is from the elements' crystals and O₂ and N₂ molecules, with no correction. The quench is many orders of magnitude faster than any real melt's, and the glass has no hydrogen or pores, so a deposited film may be denser or lighter. This composition may crystallise, unmix or lose nitrogen when it is really melted.", "check_against_measurements": "None of these values has been checked against measurements.", "atoms_in_the_cell": {"N": 9, "O": 40, "Si": 17, "Y": 13}, "shows_crystalline_order": false, "formation_energy_ev_per_atom": -2.919, "r2scan_gap_ev": 3.758, "hse06_gap_ev": 4.661, "relaxation": {"converged": true, "steps": 7, "energy_change_ev": -0.169, "largest_force_left_ev_per_angstrom": 0.036}, "structure_from_the_learned_potential": {"cubic_cell_side_angstrom": 10.13, "positions_angstrom": {"N": [[2.977, 0.72, 3.163], [1.766, 5.229, 2.249], [3.781, 6.354, 5.224], [7.907, 0.042, 6.032], [1.938, 10.067, 0.757], [2.167, 1.916, 6.284], [9.489, 2.238, 6.414], [0.997, 0.899, 8.508], [4.188, 2.912, 4.413]], "O": [[5.36, 2.039, 2.202], [7.759, 5.17, 8.195], [9.876, 6.345, 9.113], [5.64, 0.617, 4.391], [2.497, 8.012, 2.514], [4.564, 9.428, 1.57], [9.302, 9.473, 0.822], [6.091, 3.078, 9.906], [7.765, 9.814, 3.182], [3.883, 6.051, 8.12], [3.326, 1.875, 9.317], [4.308, 6.207, 1.865], [5.192, 0.144, 8.232], [6.71, 4.933, 3.022], [1.251, 2.522, 0.735], [8.332, 1.103, 8.735], [2.685, 8.446, 8.349], [5.762, 7.697, 6.594], [2.411, 6.705, 0.118], [8.747, 4.71, 0.564], [0.212, 6.079, 4.292], [3.647, 8.91, 5.444], [0.495, 9.076, 6.301], [1.966, 4.272, 4.904], [8.633, 1.713, 1.228], [6.82, 2.439, 6.975], [5.81, 7.487, 3.98], [7.328, 7.004, 10.031], [8.4, 7.522, 2.393], [0.21, 9.357, 3.269], [1.64, 6.292, 6.77], [0.782, 3.714, 8.106], [10.106, 3.374, 3.677], [4.896, 7.755, 9.746], [3.681, 4.14, 6.737], [6.897, 9.861, 0.294], [8.443, 4.499, 5.365], [7.93, 2.067, 4.159], [8.776, 8.741, 8.115], [8.693, 7.37, 5.948]], "Si": [[9.003, 8.999, 2.443], [8.988, 3.038, 4.965], [2.732, 6.536, 1.758], [3.519, 7.299, 9.113], [3.004, 3.137, 5.556], [3.019, 9.6, 2.0], [1.898, 1.343, 9.884], [8.292, 0.556, 0.163], [3.158, 5.733, 6.658], [0.996, 4.789, 3.696], [0.863, 2.2, 7.359], [8.074, 1.465, 7.134], [8.341, 5.856, 9.58], [4.493, 1.514, 3.517], [9.019, 8.872, 6.494], [7.253, 0.559, 4.478], [4.816, 7.727, 5.305]], "Y": [[1.631, 7.924, 4.838], [5.863, 3.97, 8.036], [0.816, 4.579, 0.097], [0.617, 8.79, 9.13], [7.209, 3.331, 1.643], [6.529, 8.555, 8.384], [9.759, 5.449, 6.947], [3.31, 0.175, 7.229], [5.088, 1.082, 0.135], [7.93, 6.358, 4.17], [6.043, 7.794, 1.592], [0.826, 1.311, 2.534], [4.674, 4.978, 3.637]]}}, "structure_relaxed_by_dft": {"cubic_cell_side_angstrom": 10.13, "positions_angstrom": {"N": [[3.024, 0.662, 3.166], [1.814, 5.187, 2.266], [3.928, 6.247, 5.201], [7.917, 0.049, 6.045], [1.886, 10.059, 0.792], [2.091, 1.9, 6.307], [9.443, 2.286, 6.457], [0.906, 0.918, 8.557], [4.18, 2.82, 4.497]], "O": [[5.312, 2.125, 2.21], [7.801, 5.201, 8.211], [9.907, 6.374, 9.123], [5.683, 0.588, 4.348], [2.509, 7.988, 2.499], [4.543, 9.445, 1.484], [9.281, 9.492, 0.831], [6.044, 3.179, 9.869], [7.809, 9.838, 3.187], [3.878, 6.045, 8.089], [3.267, 1.82, 9.311], [4.334, 6.219, 1.862], [5.155, 0.127, 8.21], [6.693, 4.932, 3.03], [1.251, 2.515, 0.787], [8.229, 1.087, 8.734], [2.658, 8.431, 8.394], [5.827, 7.67, 6.571], [2.425, 6.653, 0.122], [8.773, 4.738, 0.572], [0.233, 6.082, 4.276], [3.651, 8.824, 5.459], [0.536, 9.115, 6.302], [1.995, 4.254, 4.884], [8.567, 1.745, 1.183], [6.775, 2.448, 6.972], [5.846, 7.596, 3.941], [7.354, 7.019, 10.054], [8.43, 7.529, 2.401], [0.228, 9.368, 3.279], [1.683, 6.3, 6.672], [0.78, 3.728, 8.127], [10.104, 3.393, 3.712], [4.905, 7.703, 9.71], [3.626, 4.09, 6.78], [6.862, 9.856, 0.295], [8.423, 4.531, 5.375], [7.925, 2.089, 4.19], [8.8, 8.743, 8.104], [8.749, 7.417, 5.904]], "Si": [[9.022, 9.011, 2.448], [8.967, 3.068, 4.989], [2.756, 6.508, 1.759], [3.517, 7.27, 9.105], [2.971, 3.091, 5.591], [3.019, 9.57, 1.971], [1.85, 1.329, 9.914], [8.251, 0.549, 0.171], [3.189, 5.694, 6.617], [1.01, 4.792, 3.71], [0.813, 2.201, 7.39], [8.033, 1.475, 7.141], [8.374, 5.892, 9.594], [4.518, 1.488, 3.531], [9.062, 8.896, 6.501], [7.289, 0.562, 4.481], [4.867, 7.687, 5.281]], "Y": [[1.629, 7.938, 4.835], [5.886, 4.059, 7.987], [0.838, 4.559, 0.097], [0.614, 8.807, 9.176], [7.187, 3.37, 1.588], [6.512, 8.58, 8.365], [9.77, 5.483, 6.951], [3.275, 0.139, 7.227], [5.082, 1.136, 0.076], [7.88, 6.391, 4.169], [6.025, 7.828, 1.587], [0.929, 1.312, 2.637], [4.63, 4.827, 3.562]]}}, "run_times": ["a learned potential's quench at 7 K/ps in LAMMPS, 4 melts to a run, 4 runs (401 atoms): 3,188 to 3,821 s each on 4 vCPUs (AMD EPYC).", "a learned potential's quench of 6 small cells in LAMMPS (81 atoms): 214 s on 4 vCPUs (AMD EPYC).", "r²SCAN relaxation, 6 runs (79 to 81 atoms): 24 to 73 s each on 16 vCPUs (Intel Xeon).", "r²SCAN single point, 6 runs (79 to 81 atoms): 11 to 16 s each on 16 vCPUs (Intel Xeon).", "HSE06 single point, 6 runs (79 to 81 atoms): 21 to 47 s each on 16 vCPUs (Intel Xeon)."]}